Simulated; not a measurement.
{"property": "energy of slip along a plane", "host": "TiC", "host_structure": "rock-salt", "slip": "slip by 1/2[1 -1 0] on (1 1 0)", "series": ["The slip by 1/2[1 -1 0] on (1 1 0) in rock-salt crystals", "Slip in rock-salt TiC"], "definition": "It's the generalised stacking-fault energy: the excess over the perfect crystal, for each unit of area, as the crystal above a plane slips on that below. Its highest value is the unstable fault energy, and isn't a dislocation's Peierls barrier. On the straight path the atoms and the cell relax only along the normal. Its second half mirrors its first. No atom relaxes along the vector, and the plane keeps its smallest cell, so a lower route may exist.", "method": "r²SCAN, with plane waves and PAW, in a leaning periodic cell of 28 atoms with no vacuum, and one slip plane in its 21 Å. The learned potential PET-MAD mapped 121 shifts, up to 1.1 Å to either side of the straight path. It found no route over 4% lower, and r²SCAN's top fell by under 2% when it was shaken and freed sideways. The plane waves faded out smoothly about a cutoff of 390 eV, with Gaussian smearing of 0.2 eV, and energies are taken to zero width. It was relaxed on 11×8×2 (generalised) k-points, and its energy is on 18×13×2 (generalised). The DFT code's search for lower electronic states ran on each final structure, and included magnetic ones. PBEsol, RPBE and LDA repeated the highest points as single points on r²SCAN's structures, at 390, 390 and 390 eV. The structures were scaled by 0.992 for PBEsol, 1.007 for RPBE and 0.985 for LDA, which brings the pure host to that functional's own volume. There is no spin–orbit coupling, and no vibration or temperature. Neighbours are listed out to 2.64 Å, or to 1.22 times the nearest one's distance if that is more.", "known_errors": "The energy of slip hasn't been checked against measurements. Cells half as long again moved six curves' tops by 0.3% on average. A search on a wider grid, with about four times the points, found no lower unbroken path for any of 20 curves drawn at random.", "geometry_r2SCAN": {"vector_in_the_printed_cells_ang": [3.06, 0.0, 0.0], "its_length_ang": 3.06, "gap_between_the_atomic_planes_ang": 1.53}, "straight_path": {"highest_energy_mJ_per_m2": {"r2SCAN": 2409, "PBEsol": 2627, "RPBE": 2182, "LDA": 2760}, "agreement": "The methods agree on the sign. They span 578, or 23% of their mean size.", "its_share_of_the_vector": 0.5, "steepest_slope_r2SCAN_GPa": 26.64, "curve_r2SCAN": {"share_of_the_vector": [0.083, 0.167, 0.25, 0.333, 0.417, 0.5], "energy_mJ_per_m2": [307, 951, 1579, 2047, 2320, 2409], "restoring_stress_GPa": [21.62, 26.48, 21.99, 14.56, 7.03, 0.0], "expansion_along_the_normal_ang": [0.04, 0.14, 0.24, 0.33, 0.38, 0.4], "shortest_distance_across_the_plane_ang": ["Ti–C 2.04", "Ti–C 2.00", "Ti–C 2.00", "Ti–C 2.01", "Ti–C 2.02", "Ti–C 2.03"]}, "at_the_highest_point_r2SCAN": {"on_the_coarser_mesh_mJ_per_m2": 2427, "nearest_inequivalent_atoms": [{"element": "C", "height_ang": -2.47, "neighbours_ang": "2 Ti at 2.081, 2 Ti at 2.164, 2 Ti at 2.217", "bader_charge_e": -1.84}, {"element": "Ti", "height_ang": -1.06, "neighbours_ang": "1 C at 2.028, 2 C at 2.081, 2 C at 2.164", "bader_charge_e": 1.75}, {"element": "C", "height_ang": 0.97, "neighbours_ang": "1 Ti at 2.028, 2 Ti at 2.136, 2 Ti at 2.164", "bader_charge_e": -1.68}, {"element": "Ti", "height_ang": 1.01, "neighbours_ang": "1 C at 2.028, 2 C at 2.081, 2 C at 2.164", "bader_charge_e": 1.75}, {"element": "C", "height_ang": 2.42, "neighbours_ang": "2 Ti at 2.081, 2 Ti at 2.164, 2 Ti at 2.217", "bader_charge_e": -1.85}, {"element": "Ti", "height_ang": 2.46, "neighbours_ang": "2 C at 2.136, 2 C at 2.164, 2 C at 2.178", "bader_charge_e": 1.79}], "cell_ang": [[3.06, 0.0, 0.0], [0.0, 4.328, 0.0], [-1.53, 0.0, 21.817]], "atoms_ang": ["Ti 1.530 2.164 0.794", "C 1.530 0.000 0.795", "Ti 0.000 0.000 2.326", "C 0.000 2.164 2.329", "Ti 1.530 2.164 3.847", "C 1.530 0.000 3.852", "Ti 0.000 0.000 5.385", "C 0.000 2.164 5.396", "Ti 1.530 2.164 6.890", "C 1.530 0.000 6.910", "Ti 0.000 0.000 8.460", "C 0.000 2.164 8.494", "Ti 1.530 2.164 9.904", "C 1.530 0.000 9.949", "Ti 1.530 0.000 11.977", "C 1.530 2.164 11.932", "Ti 0.000 2.164 13.422", "C 0.000 0.000 13.388", "Ti 1.530 0.000 14.992", "C 1.530 2.164 14.972", "Ti 0.000 2.164 16.496", "C 0.000 0.000 16.485", "Ti 1.530 0.000 18.034", "C 1.530 2.164 18.029", "Ti 0.000 2.164 19.555", "C 0.000 0.000 19.552", "Ti 1.530 0.000 21.087", "C 1.530 2.164 21.086"]}}, "perfect_crystal_r2SCAN": {"space_group": "Fm-3m (225)", "unstrained_cell_to_which_the_indices_refer": {"a_ang": 4.328, "b_ang": 4.328, "c_ang": 4.328, "alpha": 90.0, "beta": 90.0, "gamma": 90.0}, "bulk_modulus_at_fixed_shape_and_sites_GPa": 263, "atoms": [{"element": "Ti", "neighbours_ang": "6 C at 2.164", "bader_charge_e": 1.79}, {"element": "C", "neighbours_ang": "6 Ti at 2.164", "bader_charge_e": -1.79}]}, "run_times": ["r²SCAN relaxation of the perfect crystal, in the DFT code (2 atoms): 14 s on 8 vCPUs (AMD EPYC).", "a search of paths of slip on the learned potential PET-MAD (16 atoms): 40 s on 16 vCPUs (AMD EPYC).", "r²SCAN single points of the perfect crystal, in the DFT code (28 atoms): 109 s on 8 vCPUs (Intel Xeon).", "r²SCAN relaxations and single points along a slip, in the DFT code, 7 runs (28 atoms): 103 to 755 s each on 16 vCPUs (AMD EPYC, AMD EPYC 9755, Intel Xeon).", "PBEsol search for the perfect crystal's volume, in the DFT code (2 atoms): 12 s on 8 vCPUs (AMD EPYC 9755).", "PBEsol single points on r²SCAN's structures, in the DFT code (28 atoms): 145 s on 16 vCPUs (Intel Xeon 6975P-C).", "RPBE search for the perfect crystal's volume, in the DFT code (2 atoms): 7 s on 8 vCPUs (AMD EPYC 9755).", "RPBE single points on r²SCAN's structures, in the DFT code (28 atoms): 131 s on 16 vCPUs (Intel Xeon 6975P-C).", "LDA search for the perfect crystal's volume, in the DFT code (2 atoms): 5 s on 8 vCPUs (AMD EPYC 9755).", "LDA single points on r²SCAN's structures, in the DFT code (28 atoms): 80 s on 16 vCPUs (AMD EPYC)."]}